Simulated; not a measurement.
{"series": "Reactions of HfH2I2 in the gas: exchange at Hf–I", "what_changes": "the other molecule", "about": "These values are gathered from the members' own records, and the series may have further members that aren't given here. A pair of members is compared in the methods that have both. The methods disagree on it if two put it in opposite orders, each by more than any stated margin, and it's otherwise too close to tell if one is within that margin. Signs are counted likewise. A percentage is null where the mean size is within the margin. Agreement between methods doesn't show that they're right.", "quantities": [{"quantity": "the reaction's enthalpy at 298 K, in kJ/mol", "methods_and_checks": ["Single points in def2-TZVPD in PySCF, on ωB97X-D3(BJ) structures (or in a few cases ωB97X-V's) that the learned potential OrbMol-v2 proposed, with harmonic thermal terms. Each is one reaction of free molecules in the gas, which was listed by rule, and the pair may react faster in another way. Against measurements on small molecules, ωB97M-V missed three of our five marks. Its reaction enthalpies are off by 7 kJ/mol on average (8%) in 27 cases with no transition metal, which passed, and by 20 (24%) in 14 with one, which missed. Its 16 rates of abstraction are off threefold on average, which passed. Its 12 other rates are off twentyfold, and their changes between like cases by 106%, which missed. The worst are its only two of transition metals: Ti(NMe2)4 with NH3 is ten million times too slow, for no known reason, and Fe(CO)4 with H2, which changes spin, 20,000 times too fast. Its 20 activation energies are off by 7 kJ/mol (42%), which missed. In that order CCSD(T), which lacks that Ti case, is off by 6%, 16%, elevenfold, eightfold and 21%. Four more cases have no calculated rate. Nearly all the rates are of silanes and germanes, and none is of Mo, W, Ru, Rh or Ir, nor of an exchange between centres, a silylation, an addition to an oxo or a transfer of O."], "members": [{"member": "HfH2I2 + AlH3 → HfH3I + AlH2I", "note": "Its own record has doubts.", "ωB97M-V": 47.7, "PW6B95-D3(BJ)": 53.0, "PBE0-D3(BJ)": 50.5, "r²SCAN-D4": 52.2}, {"member": "HfH2I2 + BH3 → HfH3I + BH2I", "note": "Its own record has doubts.", "ωB97M-V": 125.8, "PW6B95-D3(BJ)": 128.8, "PBE0-D3(BJ)": 125.4, "r²SCAN-D4": 127.9}, {"member": "HfH2I2 + H2 → HfH3I + HI", "ωB97M-V": 183.7, "PW6B95-D3(BJ)": 194.0, "PBE0-D3(BJ)": 191.0, "r²SCAN-D4": 197.5}, {"member": "HfH2I2 + SiH4 → HfH3I + SiH3I", "note": "Its own record has doubts.", "ωB97M-V": 122.8, "PW6B95-D3(BJ)": 129.2, "PBE0-D3(BJ)": 125.6, "r²SCAN-D4": 130.6}], "agreement": {"margin": 4.0, "all methods": {"on_each_member's_sign": {"agree": 4, "disagree": 0}, "on_each_pair's_order": {"agree": 5, "disagree": 0, "too_close_to_tell": 1}}, "PW6B95-D3(BJ) against ωB97M-V": {"on_each_member's_sign": {"agree": 4, "disagree": 0}, "on_each_pair's_order": {"agree": 5, "disagree": 0, "too_close_to_tell": 1}, "mean_difference": 6.25, "mean_absolute_difference_as_percent_of_the_mean_size": 5.2, "mean_absolute_difference_in_changes_between_members_as_percent_of_their_mean_size": 5.6}, "PBE0-D3(BJ) against ωB97M-V": {"on_each_member's_sign": {"agree": 4, "disagree": 0}, "on_each_pair's_order": {"agree": 5, "disagree": 0, "too_close_to_tell": 1}, "mean_difference": 3.13, "mean_absolute_difference_as_percent_of_the_mean_size": 2.8, "mean_absolute_difference_in_changes_between_members_as_percent_of_their_mean_size": 5.6}, "r²SCAN-D4 against ωB97M-V": {"on_each_member's_sign": {"agree": 4, "disagree": 0}, "on_each_pair's_order": {"agree": 5, "disagree": 0, "too_close_to_tell": 1}, "mean_difference": 7.05, "mean_absolute_difference_as_percent_of_the_mean_size": 5.9, "mean_absolute_difference_in_changes_between_members_as_percent_of_their_mean_size": 9.3}}}]}